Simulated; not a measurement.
{"formula": "K2Be3Se4", "space_group": "P2/c", "property": "band gap", "method": {"name": "HSE06, without phonons or spin–orbit coupling, but for the values that name the coupling", "program": "dft", "known_error": "In our tests on 150 semiconductors to which it gave 1 to 4 eV, HSE06 missed the measured gap by 0.3 eV on average, and was up to about 1 eV too narrow in ionic ones."}, "notes": ["HSE06's band edges were sought on its k-mesh, at points where the ground state's bands lie at or near their edges, and where its own levels pointed to a narrower gap. So a place that symmetry doesn't fix is usually taken from those bands, and is only rough.", "In our tests on 16 gaps under 4 eV, HSE06 with the coupling was 0.2 eV narrower than measured on average, and it can be 1 eV narrower in an ionic crystal.", "Coordinates of k are in the reciprocal axes of the conventional cell."], "values": {"band_gap_eV": 3.97, "gap_type": "indirect", "valence_top_at": "near k = (0.27, 0, −0.09)", "conduction_bottom_at": "zone-boundary point k = (0.5, 0, 0)", "least_direct_gap_eV": 4.01, "least_direct_gap_at": "zone-boundary point k = (0.5, 0, 0)", "band_gap_with_spin_orbit_eV": 3.87}, "structure": {"cell": {"a": 7.208, "b": 5.452, "c": 10.754, "beta": 111.86}, "sites": [["K", "2a", 0, 0, 0], ["K", "2e", 0, 0.4841, 0.25], ["Be", "2f", 0.5, 0.7495, 0.25], ["Be", "4g", 0.5001, 0.2498, 0.0134], ["Se", "4g", 0.3117, 0.0217, 0.8336], ["Se", "4g", 0.312, 0.4796, 0.5726]], "relaxed_in": "r²SCAN", "starting_structure": "a guess, made by putting other elements into another crystal's structure, and relaxing or resizing it with learned potentials"}, "ground_state": {"method": "r²SCAN", "program": "dft", "energy_above_hull_meV_per_atom": 0, "band_gap_eV": 3.58, "magnetic_order": "none"}, "notes_on_the_results": {"notes": ["At their nearest, the two edges' k-points lie 0.25 Å⁻¹ apart.", "The gap with spin–orbit coupling is HSE06's, less the 0.10 eV that the coupling takes from the gap in r²SCAN on this structure."]}, "run_times": {"this_property": ["HSE06 single point with band energies (18 atoms, 12 k-points, bands at 8 k-points): 12 s on 16 vCPUs (AMD EPYC).", "r²SCAN+SOC single point with band energies (18 atoms, 36 k-points, with a search for the band edges over many further k-points): 26 s on 16 vCPUs (Intel Xeon).", "Together these used 10 vCPU-minutes.", "Of these, the runs added for a study of the band edges with spin–orbit coupling (methods run: r²SCAN+SOC) used 6.9 vCPU-minutes.", "A calculation may also rest on runs that weren't added for it."]}}